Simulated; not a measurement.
{"formula": "AgB2S4O16", "space_group": "P-1", "property": "orbital make-up of the electronic states", "method": {"name": "r²SCAN, with Löwdin's projections of the states", "program": "our DFT code", "known_error": "In our tests on 61 crystals, our DFT code and VASP agreed within 0.05 eV on a centre and 1 point on a share nine times in ten, but another choice of orbitals often changes a share by 10 to 60% of itself, and typically moves a centre by 0.1 eV, or by 0.3 for an early metal's d and 0.7 for a metal's p."}, "notes": ["Our DFT code projects the states on free atoms' orbitals, made orthogonal by Löwdin's method, and our own script averages over energy, so counts and shares are approximate.", "A shell's centre is the mean energy of the middle 80% of its filled states, over all its element's atoms, and its marks are the means around their 10% and 90% points. Its count includes its share of the bonds, so a formally empty shell has one too.", "Energies are from the valence-band top, and states are counted down to −12 eV. A shell may have gaps between its marks, so its centre is a mean and needn't be a level. Weight in a distant band can pull a mark far out, and the centre too.", "The shares of the highest filled and the lowest empty state are means over any states that are degenerate with them. Those within 0.3 eV can differ, since a flatter band nearby can outweigh that state.", "The rest of the states lies in shells that aren't named, such as most elements' outer s, or in no orbital, as between the atoms. Most metals' empty p shells aren't projected on, so their neighbours' counts and shares take in part of that weight.", "The remaining notes are on the crystal's structure and ground state.", "r²SCAN can choose the wrong magnetic order, or give one to a crystal that really has none."], "caution": "Some of these results are doubtful; see the notes after them.", "values": {"filled_shells": {"Ag 4d": {"electrons_per_atom": 9.4, "centre_eV": -2.28, "lower_mark_eV": -4.7, "upper_mark_eV": -0.6}, "B 2p": {"electrons_per_atom": 1.1, "centre_eV": -8.07, "lower_mark_eV": -10.8, "upper_mark_eV": -3.7}, "S 3p": {"electrons_per_atom": 1.3, "centre_eV": -6.76, "lower_mark_eV": -9.9, "upper_mark_eV": -2.9}, "O 2p": {"electrons_per_atom": 4.8, "centre_eV": -3.38, "lower_mark_eV": -8.1, "upper_mark_eV": -0.8}}, "shares_within_0.3_eV_of_the_valence_band_top_percent": {"O 2p": 73, "Ag 4d": 23, "S 3p": 1, "the rest": 3}, "shares_within_0.3_eV_of_the_conduction_band_bottom_percent": {"Ag 4d": 53, "O 2p": 39, "S 3p": 2, "the rest": 7}, "shares_of_the_highest_filled_state_percent": {"O 2p": 68, "Ag 4d": 27, "the rest": 4}, "shares_of_the_lowest_empty_state_percent": {"Ag 4d": 55, "O 2p": 37, "S 3p": 2, "the rest": 7}, "other_spins_edge_below_the_valence_band_top_eV": 0.22, "other_spins_edge_above_the_conduction_band_bottom_eV": 5.22, "top_and_bottom_have_opposite_spins": true}, "structure": {"cell": {"a": 5.533, "b": 7.157, "c": 8.347, "alpha": 74.27, "beta": 69.74, "gamma": 85.89}, "sites": [["Ag", "1a", 0, 0, 0], ["B", "2i", 0.1031, 0.2705, 0.4766], ["S", "2i", 0.0865, 0.4361, 0.7351], ["S", "2i", 0.2686, 0.9943, 0.2981], ["O", "2i", 0.0804, 0.0784, 0.2137], ["O", "2i", 0.0769, 0.7063, 0.1082], ["O", "2i", 0.1152, 0.4334, 0.3237], ["O", "2i", 0.1668, 0.7965, 0.429], ["O", "2i", 0.2174, 0.3328, 0.5888], ["O", "2i", 0.2772, 0.5375, 0.7574], ["O", "2i", 0.2793, 0.1198, 0.4172], ["O", "2i", 0.478, 0.0326, 0.8117]], "relaxed_in": "r²SCAN", "starting_structure": "a guess, made by putting other elements into another crystal's structure, and relaxing or resizing it with learned potentials"}, "ground_state": {"method": "r²SCAN", "program": "our DFT code", "energy_above_hull_meV_per_atom": 0, "magnetic_order": "ferromagnetic", "kind_of_order_is_decided_in_this_method": false}, "notes_on_the_results": {"notes": ["What a shell has below the lowest energy that is counted, as in the 2s bands of N, O and F, is left out, so its count can be short. That limit may run through a band here, so the marks and centres of B 2p may depend on it.", "The remaining notes are on the crystal's structure and ground state.", "The magnetic order is undecided, since the lowest states are too close to rank with confidence.", "The gap depends on the order: in r²SCAN and on the same k-points, another state, with opposed spins and no net moment, has a gap that is 0.06 eV wider.", "Without a U, the gap in r²SCAN of a compound with moments on an open d shell can be several times too narrow."]}, "run_times": {"this_property": ["Our DFT code, r²SCAN single point with density of states (23 atoms, 120 k-points, 704-point k-mesh for the density of states, spin-polarised): 2.1 min on 16 vCPUs (AMD EPYC)."]}}